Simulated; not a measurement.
{"property": "energy of slip along a plane", "host": "Ru", "host_structure": "hcp", "slip": "slip by 1/3[1 -1 0 0] on (0 0 0 1)", "condition": "−2% of biaxial strain", "series": ["The slip by 1/3[1 -1 0 0] on (0 0 0 1) in hcp Ru, by biaxial strain"], "definition": "It's the generalised stacking-fault energy: the excess over the perfect crystal, for each unit of area, as the crystal above a plane slips on that below. Its highest value is the unstable fault energy, and isn't a dislocation's Peierls barrier. On the straight path the atoms and the cell relax only along the normal. No atom relaxes along the vector, and the plane keeps its smallest cell, so a lower route may exist. The strain lies in the fault's plane, and the crystal is free along the normal.", "method": "r²SCAN, with plane waves and PAW, in a leaning periodic cell of 10 atoms with no vacuum, and one slip plane in its 22 Å. The learned potential PET-MAD mapped 77 shifts, up to 0.6 Å to either side of the straight path, in the unstrained neutral crystal. It found no route over 4% lower, and r²SCAN's top fell by under 2% when it was shaken and freed sideways. The plane waves faded out smoothly about a cutoff of 450 eV, with Gaussian smearing of 0.2 eV, and energies are taken to zero width. It was relaxed on 17×17×2 k-points, and its energy is on 32×32×4. The DFT code's search for lower electronic states ran on each final structure, and included magnetic ones. PBEsol, RPBE and LDA repeated the highest points and the end as single points on r²SCAN's structures, at 360, 360 and 360 eV. The structures were scaled by 0.996 for PBEsol, 1.011 for RPBE and 0.990 for LDA, which brings the pure host to that functional's own volume. There is no spin–orbit coupling, and no vibration or temperature. Neighbours are listed out to 3.22 Å, or to 1.22 times the nearest one's distance if that is more.", "known_errors": "The energy of slip hasn't been checked against measurements. Cells half as long again moved six curves' tops by 0.3% on average. A search on a wider grid, with about four times the points, found no lower unbroken path for any of 20 curves drawn at random. The effect of strain or of carriers hasn't been checked against measurements.", "geometry_r2SCAN": {"vector_in_the_printed_cells_ang": [0.0, 1.53, 0.0], "its_length_ang": 1.53, "gap_between_the_atomic_planes_ang": 2.154}, "straight_path": {"highest_energy_mJ_per_m2": {"r2SCAN": 1001, "PBEsol": 1023, "RPBE": 895, "LDA": 1058}, "agreement": "The methods agree on the sign. They span 163, or 16% of their mean size.", "its_share_of_the_vector": 0.55, "steepest_slope_r2SCAN_GPa": 19.54, "curve_r2SCAN": {"share_of_the_vector": [0.1, 0.2, 0.3, 0.4, 0.5, 0.55, 0.6, 0.7, 0.8, 0.9, 1.0], "energy_mJ_per_m2": [105, 360, 650, 875, 988, 1001, 989, 905, 775, 655, 606], "restoring_stress_GPa": [12.72, 18.77, 17.3, 11.02, 3.5, 0.0, -3.08, -7.59, -8.87, -6.11, 0.0], "expansion_along_the_normal_ang": [0.01, 0.03, 0.06, 0.09, 0.11, 0.11, 0.12, 0.11, 0.1, 0.09, 0.08], "shortest_distance_across_the_plane_ang": ["Ru–Ru 2.61", "Ru–Ru 2.61", "Ru–Ru 2.63", "Ru–Ru 2.66", "Ru–Ru 2.67", "Ru–Ru 2.68", "Ru–Ru 2.68", "Ru–Ru 2.68", "Ru–Ru 2.68", "Ru–Ru 2.69", "Ru–Ru 2.72"]}, "at_the_highest_point_r2SCAN": {"on_the_coarser_mesh_mJ_per_m2": 963, "nearest_inequivalent_atoms": [{"element": "Ru", "height_ang": -5.43, "neighbours_ang": "3 Ru at 2.636, 9 Ru at 2.651", "bader_charge_e": 0.0}, {"element": "Ru", "height_ang": -3.29, "neighbours_ang": "3 Ru at 2.617, 3 Ru at 2.636, 6 Ru at 2.650", "bader_charge_e": 0.02}, {"element": "Ru", "height_ang": -1.16, "neighbours_ang": "3 Ru at 2.617, 6 Ru at 2.650, 2 Ru at 2.680, 1 Ru at 3.216", "bader_charge_e": -0.02}], "cell_ang": [[2.65, 0.0, 0.0], [1.325, 2.295, 0.0], [0.0, 0.842, 21.658]], "atoms_ang": ["Ru 1.325 0.765 1.007", "Ru 2.650 1.530 3.173", "Ru 1.325 0.765 5.319", "Ru 2.650 1.530 7.442", "Ru 1.325 1.607 9.770", "Ru 2.650 2.372 11.893", "Ru 1.325 1.607 14.039", "Ru 2.650 2.372 16.205", "Ru 1.325 1.607 18.360", "Ru 2.650 2.372 20.510"]}}, "energy_at_the_straight_path's_end_mJ_per_m2": {"r2SCAN": 606, "PBEsol": 595, "RPBE": 532, "LDA": 615}, "perfect_crystal_r2SCAN": {"space_group": "P6_3/mmc (194)", "unstrained_cell_to_which_the_indices_refer": {"a_ang": 2.704, "b_ang": 2.704, "c_ang": 4.263, "alpha": 90.0, "beta": 90.0, "gamma": 120.0}, "bulk_modulus_at_fixed_shape_and_sites_GPa": 338, "stress_xx_yy_zz_GPa_tension_positive": [-15.9, -15.9, 0.0], "atoms": [{"element": "Ru", "neighbours_ang": "6 Ru at 2.642, 6 Ru at 2.650", "bader_charge_e": 0.0}]}, "run_times": ["r²SCAN relaxation of the perfect crystal, in the DFT code (2 atoms): 19 s on 8 vCPUs (AMD EPYC).", "a search of paths of slip on the learned potential PET-MAD (6 atoms): 23 s on 16 vCPUs (AMD EPYC).", "r²SCAN single points of the perfect crystal, in the DFT code (10 atoms): 57 s on 8 vCPUs (AMD EPYC).", "r²SCAN relaxations and single points along a slip, in the DFT code, 3 runs (10 atoms): 110 to 1,059 s each on 16 vCPUs (AMD EPYC).", "PBEsol search for the perfect crystal's volume, in the DFT code (2 atoms): 7 s on 8 vCPUs (AMD EPYC).", "PBEsol single points on r²SCAN's structures, in the DFT code (10 atoms): 76 s on 16 vCPUs (AMD EPYC).", "RPBE search for the perfect crystal's volume, in the DFT code (2 atoms): 9 s on 8 vCPUs (AMD EPYC).", "RPBE single points on r²SCAN's structures, in the DFT code (10 atoms): 82 s on 16 vCPUs (AMD EPYC).", "LDA search for the perfect crystal's volume, in the DFT code (2 atoms): 7 s on 8 vCPUs (AMD EPYC).", "LDA single points on r²SCAN's structures, in the DFT code (10 atoms): 71 s on 16 vCPUs (AMD EPYC)."]}